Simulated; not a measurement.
{"series": "Adsorption of oxidants on Si(100)-(2×1), with one F on each dimer atom", "what_changes": "the oxidant", "about": "These values are gathered from the members' own records, and the series may have further members that aren't given here. A pair of members is compared in the methods that have both. The methods disagree on it if two put it in opposite orders, each by more than any stated margin, and it's otherwise too close to tell if one is within that margin. Signs are counted likewise. A percentage is null where the mean size is within the margin. Agreement between methods doesn't show that they're right.", "quantities": [{"quantity": "adsorption energy, in eV", "methods_and_checks": ["Plane-wave PAW DFT, with one adsorbate in a periodic slab's cell. A learned potential proposed the poses, r²SCAN+rVV10 relaxed the best, and the other functionals took its lowest structure, which they relaxed again on metals and left as it was elsewhere, so another form may be lower in them. Each value is for the lowest structure found in which the adsorbate stays whole, counted from the clean slab and the free adsorbate, and is negative for binding. A member that reacted in every start, or in effect in its lowest structure, is missing. Reactions weren't searched for and no barrier was calculated, so a member with no remark on a lower product may be only metastable too. Members can also differ in their cell, as each one's coverage shows, and unlike surfaces in their slab's thickness and in how fully they're ended."], "members": [{"member": "H2O", "note": "0.8 per nm²; hydrogen-bonded; its class is unchecked against measurements", "r²SCAN+rVV10": -0.6, "rev-vdW-DF2": -0.52, "RPBE-D3": -0.44, "HSE06-D3": -0.52, "ωB97M-V": -0.62}, {"member": "H2O2", "note": "0.8 per nm²; no bond to the surface; the search also met a lower product of a reaction, at -6.05 eV in r²SCAN+rVV10; its class is unchecked against measurements", "r²SCAN+rVV10": -0.51, "rev-vdW-DF2": -0.39, "RPBE-D3": -0.22, "HSE06-D3": -0.35, "ωB97M-V": -0.51}, {"member": "N2O", "note": "0.8 per nm²; no bond to the surface; the search also met a lower product of a reaction, at -5.30 eV in r²SCAN+rVV10; its class is unchecked against measurements", "r²SCAN+rVV10": -0.39, "rev-vdW-DF2": -0.3, "RPBE-D3": -0.23, "HSE06-D3": -0.33, "ωB97M-V": -0.45}, {"member": "CO2", "note": "0.8 per nm²; no bond to the surface; the search also met a lower product of a reaction, at -0.68 eV in r²SCAN+rVV10; its class is unchecked against measurements", "r²SCAN+rVV10": -0.39, "rev-vdW-DF2": -0.3, "RPBE-D3": -0.24, "HSE06-D3": -0.33, "ωB97M-V": -0.42}], "agreement": {"margin": 0.05, "all methods": {"on_each_member's_sign": {"agree": 4, "disagree": 0}, "on_each_pair's_order": {"agree": 3, "disagree": 0, "too_close_to_tell": 3}}, "rev-vdW-DF2 against r²SCAN+rVV10": {"on_each_member's_sign": {"agree": 4, "disagree": 0}, "on_each_pair's_order": {"agree": 5, "disagree": 0, "too_close_to_tell": 1}, "mean_difference": 0.095, "mean_absolute_difference_as_percent_of_the_mean_size": 20.1, "mean_absolute_difference_in_changes_between_members_as_percent_of_their_mean_size": 16.0}, "RPBE-D3 against r²SCAN+rVV10": {"on_each_member's_sign": {"agree": 4, "disagree": 0}, "on_each_pair's_order": {"agree": 3, "disagree": 0, "too_close_to_tell": 3}, "mean_difference": 0.19, "mean_absolute_difference_as_percent_of_the_mean_size": 40.2, "mean_absolute_difference_in_changes_between_members_as_percent_of_their_mean_size": 56.0}, "HSE06-D3 against r²SCAN+rVV10": {"on_each_member's_sign": {"agree": 4, "disagree": 0}, "on_each_pair's_order": {"agree": 3, "disagree": 0, "too_close_to_tell": 3}, "mean_difference": 0.09, "mean_absolute_difference_as_percent_of_the_mean_size": 19.0, "mean_absolute_difference_in_changes_between_members_as_percent_of_their_mean_size": 42.7}, "ωB97M-V against r²SCAN+rVV10": {"on_each_member's_sign": {"agree": 4, "disagree": 0}, "on_each_pair's_order": {"agree": 5, "disagree": 0, "too_close_to_tell": 1}, "mean_difference": -0.0275, "mean_absolute_difference_as_percent_of_the_mean_size": 5.8, "mean_absolute_difference_in_changes_between_members_as_percent_of_their_mean_size": 25.3}}}]}